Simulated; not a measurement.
{"formula": "In2Zr3OF12", "space_group": "R-3m", "property": "elastic stiffness", "method": {"name": "r²SCAN, from the stresses under strains of about 1% with the atoms relaxed, at 0 K", "program": "dft", "known_error": "In our tests of r²SCAN on semiconductors and insulators without moments, the bulk modulus was typically 6% from the measured one (167 crystals), and the shear modulus 4%, mostly too high (57)."}, "notes": ["The constants are the independent ones, in Voigt's notation, with x along a and y in the plane of a and b.", "The first three moduli are a polycrystal's, as Hill's means of Reuss's and Voigt's bounds, and they give the sound speeds and the Debye temperature. The hydrostatic bulk modulus is a single crystal's, in the limit of zero pressure. The minimum conductivity is Cahill's estimate of what vibrations alone would carry in the same solid fully disordered, at high temperature, and isn't the crystal's.", "An elastically stable crystal can still have unstable vibrations.", "The remaining notes are on the crystal's structure and ground state.", "The gap of a halide in r²SCAN is typically 25 to 35% too narrow, by our tests."], "caution": "Some of these results are doubtful; see the notes after them.", "values": {"bulk_modulus_GPa": 60.1, "shear_modulus_GPa": 28.9, "young_modulus_GPa": 74.8, "poisson_ratio": 0.29, "elastically_stable": true, "elastic_constants_GPa": {"C11": 162, "C12": 62.1, "C13": 28.1, "C33": 60.2, "C44": 15.0, "C14": 0.4}, "density_g_per_cm3": 4.82, "hydrostatic_bulk_modulus_GPa": 51.3, "bulk_modulus_bounds_GPa": [51.3, 69.0], "shear_modulus_bounds_GPa": [24.1, 33.7], "universal_anisotropy_index": 2.3, "bulk_over_shear_modulus": 2.08, "young_moduli_along_x_y_z_GPa": [133, 133, 53.2], "linear_compressibilities_along_x_y_z_per_TPa": [2.69, 2.69, 14.1], "longitudinal_sound_speed_km_per_s": 4.53, "transverse_sound_speed_km_per_s": 2.45, "mean_sound_speed_km_per_s": 2.73, "debye_temperature_K": 335, "minimum_lattice_thermal_conductivity_W_per_m_K": 0.89}, "structure": {"cell": {"a": 7.725, "c": 29.891}, "sites": [["In", "3a", 0, 0, 0], ["In", "3b", 0, 0, 0.5], ["In", "6c", 0, 0, 0.1453], ["Zr", "18h", 0.151, 0.849, 0.2731], ["O", "6c", 0, 0, 0.2886], ["F", "18f", 0.3509, 0, 0], ["F", "18h", 0.1116, 0.8884, 0.5947], ["F", "18h", 0.1424, 0.8576, 0.2058], ["F", "18h", 0.1657, 0.8343, 0.9253]], "relaxed_in": "r²SCAN", "starting_structure": "a guess, made by putting other elements into another crystal's structure, and relaxing or resizing it with learned potentials"}, "ground_state": {"method": "r²SCAN", "program": "dft", "energy_above_hull_meV_per_atom": 0, "magnetic_order": "none"}, "notes_on_the_results": {"notes": ["The crystal is so anisotropic that its polycrystal's shear modulus, and what follows from that, is only a rough guide."]}, "run_times": {"this_property": ["r²SCAN relaxation in a fixed cell for the elastic constants, 5 runs (36 atoms, 49 k-points): from 7 s (1 step) to 30 s (5 steps) on 16 vCPUs (AMD EPYC), summing to 1.7 min."]}}